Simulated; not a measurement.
{"series": "Pairs of O on a site of N with a defect on a site of Al in wurtzite AlN, at the charge +2", "what_changes": "the partner", "about": "These values are gathered from the members' own records, and the series may have further members that aren't given here. A pair of members is compared in the methods that have both. The methods disagree on it if two put it in opposite orders, each by more than any stated margin, and it's otherwise too close to tell if one is within that margin. Signs are counted likewise. A percentage is null where the mean size is within the margin. Agreement between methods doesn't show that they're right.", "quantities": [{"quantity": "the relaxation volume with the Fermi level tied to the conduction band's edge, in Å³", "methods_and_checks": ["Plane-wave PAW DFT, from supercells' stresses, with each method on its own lattice. Against measurements, and as a share of their mean size, HSE06 missed the volumes of 12 dopants in Si, Ge, GaAs and diamond by 20% on average, the pressure shifts of 16 levels in Si, Ge, GaAs and InP by 19%, and the traceless dipoles of 6 defects in Si and diamond by 26%, with every clear sign right. Most of those levels' shifts are largely the band's own. No other host was checked, and so no oxide or nitride."], "members": [{"member": "Ge on a site of Al", "note": "In the search this pair lay above its separated parts at every Fermi level, so it isn't bound, and would last only while they can't move.", "HSE06": 15.0, "DD-r²SCAN": 14.7, "r²SCAN": 14.8}, {"member": "Si on a site of Al", "note": "In the search this pair lay above its separated parts at every Fermi level, so it isn't bound, and would last only while they can't move.", "HSE06": 11.2, "DD-r²SCAN": 11.1, "r²SCAN": 11.0}], "agreement": {"margin": 0.7, "all methods": {"on_each_member's_sign": {"agree": 2, "disagree": 0}, "on_each_pair's_order": {"agree": 1, "disagree": 0}}, "DD-r²SCAN against HSE06": {"on_each_member's_sign": {"agree": 2, "disagree": 0}, "on_each_pair's_order": {"agree": 1, "disagree": 0}, "mean_difference": -0.2, "mean_absolute_difference_as_percent_of_the_mean_size": 1.5, "mean_absolute_difference_in_changes_between_members_as_percent_of_their_mean_size": 5.3}, "r²SCAN against HSE06": {"on_each_member's_sign": {"agree": 2, "disagree": 0}, "on_each_pair's_order": {"agree": 1, "disagree": 0}, "mean_difference": -0.2, "mean_absolute_difference_as_percent_of_the_mean_size": 1.5, "mean_absolute_difference_in_changes_between_members_as_percent_of_their_mean_size": 0.0}}}]}